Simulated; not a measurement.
{"formula": "Tl2ScNb6Cl18", "space_group": "R-3", "property": "Bader charges", "method": {"name": "r²SCAN, with Bader's analysis of the density", "program": "our DFT code", "known_error": "In our tests on over 100 crystals, our DFT code's and VASP's mean charges of an element differed by 0.01 e in the median, and by about 0.3 e at most, in perchlorates, where our DFT code's match a calculation with all the electrons."}, "notes": ["Sites are numbered by element in the order of the structure's list, and are given only where an element's atoms differ by 0.05 e or more.", "A Bader charge is not an oxidation state: in a salt it's usually smaller, and in an alloy it also counts how the atoms share the space.", "Our own script averages the atoms' charges, and gives any maximum of the density on a bond between two like atoms of a non-metal or metalloid to those atoms.", "The values leave out spin–orbit coupling.", "The remaining notes are on the crystal's structure and ground state.", "r²SCAN can choose the wrong magnetic order, or give one to a crystal that really has none."], "caution": "The crystal's structure or ground state is in some doubt; see the notes after the results.", "values": {"mean_charges_e": {"Tl": 0.82, "Sc": 2.04, "Nb": 1.33, "Cl": -0.65}, "charges_of_unlike_sites_e": {"Cl1": -0.7, "Cl2": -0.61, "Cl3": -0.64}, "mean_basin_volumes_Å3": {"Tl": 31.4, "Sc": 10.0, "Nb": 14.0, "Cl": 26.3}}, "structure": {"cell": {"a": 9.3, "c": 25.281}, "sites": [["Tl", "6c", 0, 0, 0.2797], ["Sc", "3a", 0, 0, 0], ["Nb", "18f", 0.0462, 0.2023, 0.5449], ["Cl", "18f", 0.0267, 0.234, 0.9427], ["Cl", "18f", 0.0449, 0.2435, 0.1679], ["Cl", "18f", 0.0531, 0.2338, 0.3889]], "relaxed_in": "r²SCAN", "starting_structure": "a guess, made by putting other elements into another crystal's structure, and relaxing or resizing it with learned potentials"}, "ground_state": {"method": "r²SCAN", "program": "our DFT code", "energy_above_hull_meV_per_atom": 3, "magnetic_order": "ferromagnetic", "kind_of_order_is_decided_in_this_method": false}, "notes_on_the_results": {"notes": ["The remaining notes are on the crystal's structure and ground state.", "In r²SCAN, a gap as narrow as this crystal's is often half the real one, or less."]}, "run_times": {"this_property": ["Our DFT code, r²SCAN single point with Bader charges (27 atoms, 4×4×4 k-mesh, spin-polarised): 30 s on 16 vCPUs (AMD EPYC)."]}}